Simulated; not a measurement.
{"series": "Ordered monolayers: R = octadecyl; bare AlN(10-10); 4.32 molecules per nm²", "what_changes": "the head", "about": "These values are gathered from the members' own records, and the series may have further members that aren't given here. A pair of members is compared in the methods that have both. The methods disagree on it if two put it in opposite orders, each by more than any stated margin, and it's otherwise too close to tell if one is within that margin. Signs are counted likewise. A percentage is null where the mean size is within the margin. Agreement between methods doesn't show that they're right.", "quantities": [{"quantity": "the energy of the equation, per molecule, in eV", "methods_and_checks": ["Plane-wave PAW DFT in VASP 6.6.1, at 0 K with no vibrations. rev-vdW-DF2 relaxed the structures, and r²SCAN+rVV10, optB88-vdW and BEEF-vdW are single points on those. These calculations missed our marks against measured monolayers, as their changes of work function are off by 69 to 87%, mostly too negative, and their energies are unchecked. A second, harder search of 55 random layers found a packing over 0.1 eV lower for 3 of them, by up to 0.3 eV (16%). It moved their changes of work function, which depend strongly on the packing, by about 0.14 eV (12%) on average, and by up to 1.6 eV."], "members": [{"member": "R–COOH → RCOO* + H*", "rev-vdW-DF2": -5.39, "r²SCAN+rVV10": -5.61, "optB88-vdW": -6.14, "BEEF-vdW": -5.08}, {"member": "R–NH₂ → RNH₂*", "note": "Protons moved as it relaxed. In each cell the molecules have given 2 to the face, where by the equation they give none. The values are of the relaxed structure.", "rev-vdW-DF2": -3.85, "r²SCAN+rVV10": -4.05, "optB88-vdW": -4.55, "BEEF-vdW": -3.22}, {"member": "R–OH → RO* + H*", "rev-vdW-DF2": -4.57, "r²SCAN+rVV10": -4.78, "optB88-vdW": -5.29, "BEEF-vdW": -4.01}, {"member": "R–PO(OH)₂ → RPO₃H* + H*", "note": "Protons moved as it relaxed. In each cell the molecules have given 4 to the face, where by the equation they give 2. The values are of the relaxed structure. The molecules have pulled 1 Al a cell out of the face, so they may go on to etch it.", "rev-vdW-DF2": -7.07, "r²SCAN+rVV10": -7.51, "optB88-vdW": -7.92, "BEEF-vdW": -6.37}, {"member": "R–SH → RS* + H*", "rev-vdW-DF2": -4.4, "r²SCAN+rVV10": -4.58, "optB88-vdW": -5.07, "BEEF-vdW": -3.89}, {"member": "R–SO₃H → RSO₃* + H*", "rev-vdW-DF2": -5.77, "r²SCAN+rVV10": -6.09, "optB88-vdW": -6.58, "BEEF-vdW": -5.2}], "agreement": {"margin": 0.1, "all methods": {"on_each_member's_sign": {"agree": 6, "disagree": 0}, "on_each_pair's_order": {"agree": 15, "disagree": 0}}, "r²SCAN+rVV10 against rev-vdW-DF2": {"on_each_member's_sign": {"agree": 6, "disagree": 0}, "on_each_pair's_order": {"agree": 15, "disagree": 0}, "mean_difference": -0.262, "mean_absolute_difference_as_percent_of_the_mean_size": 5.1, "mean_absolute_difference_in_changes_between_members_as_percent_of_their_mean_size": 7.9}, "optB88-vdW against rev-vdW-DF2": {"on_each_member's_sign": {"agree": 6, "disagree": 0}, "on_each_pair's_order": {"agree": 15, "disagree": 0}, "mean_difference": -0.75, "mean_absolute_difference_as_percent_of_the_mean_size": 14.5, "mean_absolute_difference_in_changes_between_members_as_percent_of_their_mean_size": 6.0}, "BEEF-vdW against rev-vdW-DF2": {"on_each_member's_sign": {"agree": 6, "disagree": 0}, "on_each_pair's_order": {"agree": 15, "disagree": 0}, "mean_difference": 0.547, "mean_absolute_difference_as_percent_of_the_mean_size": 10.6, "mean_absolute_difference_in_changes_between_members_as_percent_of_their_mean_size": 11.0}}}, {"quantity": "the change of work function, in eV", "methods_and_checks": ["Plane-wave PAW DFT in VASP 6.6.1, at 0 K with no vibrations. rev-vdW-DF2 relaxed the structures, and r²SCAN+rVV10, optB88-vdW and BEEF-vdW are single points on those. These calculations missed our marks against measured monolayers, as their changes of work function are off by 69 to 87%, mostly too negative, and their energies are unchecked. A second, harder search of 55 random layers found a packing over 0.1 eV lower for 3 of them, by up to 0.3 eV (16%). It moved their changes of work function, which depend strongly on the packing, by about 0.14 eV (12%) on average, and by up to 1.6 eV."], "members": [{"member": "R–COOH → RCOO* + H*", "rev-vdW-DF2": -0.65, "r²SCAN+rVV10": -0.62, "optB88-vdW": -0.64, "BEEF-vdW": -0.51}, {"member": "R–NH₂ → RNH₂*", "note": "Protons moved as it relaxed. In each cell the molecules have given 2 to the face, where by the equation they give none. The values are of the relaxed structure.", "rev-vdW-DF2": -0.51, "r²SCAN+rVV10": -0.43, "optB88-vdW": -0.49, "BEEF-vdW": -0.35}, {"member": "R–OH → RO* + H*", "rev-vdW-DF2": -0.23, "r²SCAN+rVV10": -0.16, "optB88-vdW": -0.22, "BEEF-vdW": -0.09}, {"member": "R–PO(OH)₂ → RPO₃H* + H*", "note": "Protons moved as it relaxed. In each cell the molecules have given 4 to the face, where by the equation they give 2. The values are of the relaxed structure. The molecules have pulled 1 Al a cell out of the face, so they may go on to etch it.", "rev-vdW-DF2": -1.2, "r²SCAN+rVV10": -1.14, "optB88-vdW": -1.19, "BEEF-vdW": -1.05}, {"member": "R–SH → RS* + H*", "rev-vdW-DF2": -0.5, "r²SCAN+rVV10": -0.45, "optB88-vdW": -0.48, "BEEF-vdW": -0.37}, {"member": "R–SO₃H → RSO₃* + H*", "rev-vdW-DF2": -0.74, "r²SCAN+rVV10": -0.68, "optB88-vdW": -0.73, "BEEF-vdW": -0.61}], "agreement": {"margin": 0.3, "all methods": {"on_each_member's_sign": {"agree": 5, "disagree": 0, "too_close_to_tell": 1}, "on_each_pair's_order": {"agree": 7, "disagree": 0, "too_close_to_tell": 8}}, "r²SCAN+rVV10 against rev-vdW-DF2": {"on_each_member's_sign": {"agree": 5, "disagree": 0, "too_close_to_tell": 1}, "on_each_pair's_order": {"agree": 7, "disagree": 0, "too_close_to_tell": 8}, "mean_difference": 0.0583, "mean_absolute_difference_as_percent_of_the_mean_size": 9.1, "mean_absolute_difference_in_changes_between_members_as_percent_of_their_mean_size": 5.4}, "optB88-vdW against rev-vdW-DF2": {"on_each_member's_sign": {"agree": 5, "disagree": 0, "too_close_to_tell": 1}, "on_each_pair's_order": {"agree": 7, "disagree": 0, "too_close_to_tell": 8}, "mean_difference": 0.0133, "mean_absolute_difference_as_percent_of_the_mean_size": 2.1, "mean_absolute_difference_in_changes_between_members_as_percent_of_their_mean_size": 1.4}, "BEEF-vdW against rev-vdW-DF2": {"on_each_member's_sign": {"agree": 5, "disagree": 0, "too_close_to_tell": 1}, "on_each_pair's_order": {"agree": 7, "disagree": 0, "too_close_to_tell": 8}, "mean_difference": 0.142, "mean_absolute_difference_as_percent_of_the_mean_size": 22.2, "mean_absolute_difference_in_changes_between_members_as_percent_of_their_mean_size": 3.7}}}]}